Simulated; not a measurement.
{"reaction": "IrCl3 + SiCl2 → Ir(SiCl3)Cl2", "what": "Insertion in the gas: SiCl2 inserts into the Ir–Cl bond.", "about": "One reaction of two uncharged molecules in the gas. The first is a precursor for atomic layer or chemical vapour deposition, a fragment of one or the product of its earlier exchanges, and the other a co-reactant, etchant, by-product or radical that it may meet. Such reactions run where doses overlap, and are only analogues of those on a surface. The reaction was listed by rule, so the same pair may react faster in another way, and its molecules may never have been made. Each is taken as a monomer, though some, such as BH3 and many of Al's, dimerise. Formulas show which atoms are joined, and no multiple bonds.", "method": {"program": "PySCF 2.15.1, in Gaussian basis sets with density fitting. Elements beyond Kr have scalar-relativistic core potentials, and lighter ones no relativity.", "search": "The learned potential OrbMol-v2 searched each molecule's shapes, conformers and spins. It sought the path from random guesses with the bonds half made, and by drawing the free molecules together, and followed each saddle down on both sides. Isomers of one complex are taken to interconvert freely.", "structures": "The lowest few forms of each molecule and the lowest path's saddles were relaxed in ωB97X-D3(BJ), in def2-TZVP with def2-SVP on C and H. So were that path's intermediates, and the reactants' complex and the deepest one where the potential binds them by over 34 kJ/mol, in one whole spin. That functional also gave the harmonic vibrations (by finite differences), the dipoles, the Mayer bond orders and the Hirshfeld charges, whose free atoms are spherical, spin-restricted Hartree–Fock ones.", "energies": "Single points on those structures in def2-TZVPD, with no counterpoise correction. ωB97M-V is the main method, and each molecule has the spin that is lowest in it. Open shells are unrestricted, and so is a singlet saddle, pair's complex or molecule with a partly filled d shell, where ωB97X-D3(BJ) finds that lower. Those states were tested for stability only in that functional, from which the others start. The d⁰ molecules of Cr, Ru and Os were tested too, unless a doubt says otherwise, but are taken as open shells only where all four functionals prefer that by 8 kJ/mol or more, since exact exchange favours it. Other singlet molecules are restricted and untested. r²SCAN has no exact exchange, and usually puts barriers too low. Spin–orbit coupling is left out, but for the levels of free O, OH and halogen atoms, which are from separate first-order PBE0 runs in our DFT code.", "CCSD(T)": "On restricted Hartree–Fock orbitals with a frozen core, in def2-TZVPP, plus MP2's change on going to def2-QZVPP. It isn't extrapolated to a complete basis. Transition metals' outer s and p shells, and the d shells of Ga to Br and In to I, are correlated in these valence bases with no counterpoise correction, which overbinds their saddles and complexes (by up to 26 kJ/mol, or 39%, in a few tests in MP2).", "thermal_terms": "Ideal gases at 1 bar, of rigid rotors with unscaled harmonic vibrations, each in one conformer. The entropy of modes under about 100 cm⁻¹ is damped by Grimme's formula. All the methods share these terms.", "rates": "Transition-state theory from the free reactants over each saddle, with Eckart's tunnelling. That is in series with their meeting, as hard spheres 5 Å across, and with the products' parting, by detailed balance with such a meeting (or for a single product, with its falling apart at kT/h). They're forward rates, in the limit of high pressure, with any complex in a steady state. An error of 10 kJ/mol changes one eightfold at 300 °C. The shared entropies' error can be tenfold too, and isn't in the spread."}, "known_errors": ["Against measurements on small molecules, ωB97M-V missed three of our five marks. Its reaction enthalpies are off by 7 kJ/mol on average (8%) in 27 cases with no transition metal, which passed, and by 20 (24%) in 14 with one, which missed. Its 16 rates of abstraction are off threefold on average, which passed. Its 12 other rates are off twentyfold, and their changes between like cases by 106%, which missed. The worst are its only two of transition metals: Ti(NMe2)4 with NH3 is ten million times too slow, for no known reason, and Fe(CO)4 with H2, which changes spin, 20,000 times too fast. Its 20 activation energies are off by 7 kJ/mol (42%), which missed. In that order CCSD(T), which lacks that Ti case, is off by 6%, 16%, elevenfold, eightfold and 21%. Four more cases have no calculated rate. Nearly all the rates are of silanes and germanes, and none is of Mo, W, Ru, Rh or Ir, nor of an exchange between centres, a silylation, an addition to an oxo or a transfer of O.", "In 47 random cases with a rate, most of them small, a separate search from other random starts gave one over ten times higher in 1 (2%), by 300,000 times, and over ten times lower in 2.", "DFT refines only the potential's lowest saddle for a stage, unless that fails. "], "molecules": {"IrCl3": {"spin": "triplet", "other_spins_over_it_kJ_mol": {"singlet": {"ωB97M-V": 14.1, "PW6B95-D3(BJ)": 18.3, "PBE0-D3(BJ)": 24.4, "r²SCAN-D4": 32.8}}, "reacting_bonds": ["Ir–Cl 2.18 Å, order 1.14"], "charges_e": ["Ir +0.28"], "dipole_D": 1.08, "symmetry_number": 2}, "SiCl2": {"spin": "singlet", "dipole_D": 0.89, "symmetry_number": 2}, "Ir(SiCl3)Cl2": {"spin": "triplet", "other_spins_over_it_kJ_mol": {"singlet": {"ωB97M-V": 13.7, "PW6B95-D3(BJ)": 15.9, "PBE0-D3(BJ)": 21.1, "r²SCAN-D4": 28.2}}, "reacting_bonds": ["Ir–Si 2.30 Å, order 1.03", "Si–Cl 2.03 Å, order 1.23"], "charges_e": ["Ir +0.18", "Si +0.27"], "dipole_D": 1.01, "symmetry_number": 2}}, "the_parted_bond_in_the_product": "Ir–Cl 3.52 Å, order 0.04", "reaction_enthalpy_at_298_K_kJ_mol": {"ωB97M-V": -314.1, "PW6B95-D3(BJ)": -312.3, "PBE0-D3(BJ)": -324.1, "r²SCAN-D4": -326.0, "CCSD(T)": -314.0, "range": "13.7 kJ/mol, 4% of their mean size", "signs": "agree"}, "of_which_zero_point_kJ_mol": 6.8, "reaction_entropy_at_298_K_J_mol_K": -181.8, "ωB97M-V_reaction_free_energy_at_1_bar_kJ_mol": {"100 °C": -245.5, "200 °C": -226.4, "300 °C": -207.4, "400 °C": -188.4}, "paths": [{"whole_spin": "triplet", "tries": 64, "path": "The lowest found. A lower one may exist.", "stages": [{"no_barrier": "On the potential the free reactants can fall together into the product with no barrier. ωB97X-D3(BJ) single points at 21 places on that approach, from -13 to -356 kJ/mol over those molecules in their lowest spins, show none over 4 kJ/mol, though one between two of them wouldn't show, and that functional and basis tend to bind more than ωB97M-V does."}], "lowest_complexes_found": [{"what": "the reactants' complex", "enthalpy_over_the_free_reactants_at_298_K_kJ_mol": {"ωB97M-V": -197.1, "PW6B95-D3(BJ)": -205.1, "PBE0-D3(BJ)": -219.8, "r²SCAN-D4": -231.6, "range": "34.5 kJ/mol, 16% of their mean size", "signs": "agree"}, "entropy_at_298_K_J_mol_K": -168.8, "parting": ["Ir–Cl 2.25 Å, order 0.92"], "forming": ["Ir–Si 2.17 Å, order 1.38", "Si–Cl 3.20 Å, order 0.10"], "charge_on_the_first_reactants_atoms_e": -0.32, "spin_on_them": 1.89}]}], "rates": {"no_saddle": "The methods enter only by the reaction's free energy, so their agreement says nothing of the rate's error.", "°C": [100, 200, 300, 400], "log10_rate_constant_cm3_per_molecule_and_s": {"hard spheres": [-9.6, -9.5, -9.5, -9.5]}, "ωB97M-V_log10_chance_per_collision": [0.0, 0.0, 0.0, 0.0], "ωB97M-V_limited_at_300_°C_by": "the reactants' meeting, so this is only a ceiling, and the need to line up can make the real rate far lower"}, "doubts": ["A single product has to lose its energy in collisions, so at a reactor's low pressure the rate can be far lower, or the product may fall apart in another way.", "An open 5d shell has strong spin–orbit coupling, which is left out, and can move these energies by tens of kJ/mol.", "Some of these results are doubtful; see the notes after them."], "notes_on_the_results": {"doubts": ["CCSD(T) is unsure for Ir(SiCl3)Cl2, whose T1 diagnostic is 0.070."]}, "run_times": ["search over shapes, conformers and spins, with the learned potential OrbMol-v2, 3 runs (3 to 7 atoms): 10 to 30 s each on 4 vCPUs (AMD EPYC, Intel Xeon).", "ωB97X-D3(BJ) relaxations and vibrations, and single points in four functionals, in PySCF, 2 runs (4 to 7 atoms): 2,136 to 6,718 s each on 16 vCPUs (AMD EPYC).", "ωB97X-D3(BJ) relaxations and vibrations, and single points in four functionals, in PySCF (3 atoms): 74 s on 4 vCPUs (AMD EPYC).", "search for a reaction's path, with the learned potential OrbMol-v2 (7 atoms): 104 s on 16 vCPUs (AMD EPYC).", "ωB97X-D3(BJ) single points along a path, in PySCF (7 atoms): 2,453 s on 8 vCPUs (AMD EPYC).", "ωB97X-D3(BJ) relaxation of a complex, its vibrations, and single points in four functionals, in PySCF (7 atoms): 1,127 s on 8 vCPUs (AMD EPYC).", "CCSD(T) in a triple-zeta basis, and MP2 in that and a quadruple-zeta one, in PySCF (4 atoms): 628 s on 8 vCPUs (AMD EPYC).", "CCSD(T) in a triple-zeta basis, and MP2 in that and a quadruple-zeta one, in PySCF (3 atoms): 32 s on 4 vCPUs (AMD EPYC).", "CCSD(T) in a triple-zeta basis, and MP2 in that and a quadruple-zeta one, in PySCF (7 atoms): 10,705 s on 32 vCPUs (AMD EPYC)."]}